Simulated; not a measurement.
{"formula": "YNi4Al", "space_group": "Cmmm", "property": "plasma frequency and Fermi velocity", "method": {"name": "r²SCAN", "program": "The DFT code and BoltzTraP2 26.3.1", "known_error": "In our tests on 28 metals, its plasma frequencies missed the measured ones by 13% in the median and were mostly too high, most of all in the magnets Fe and FeSn, at 1.7 and 2.6 times the measured."}, "notes": ["BoltzTraP2 interpolated the bands from 2808 irreducible k-points. The sums over the Fermi surface are at 300 K, without spin–orbit coupling. The plasma frequency is Drude's, unscreened. All electrons are taken to have one mean free path λ, which isn't calculated. Correlations that make electrons heavier are left out."], "values": {"plasma_frequency_eV": 3.94, "rms_fermi_velocity_1e5_m_per_s": 4.09, "resistivity_times_mean_free_path_1e-16_ohm_m2": 14.0, "lowest_plasma_frequency_eV": 3.82, "highest_plasma_frequency_eV": 4.1, "resistivity_times_mean_free_path_along_best_axis_1e-16_ohm_m2": 13.0, "resistivity_times_mean_free_path_along_worst_axis_1e-16_ohm_m2": 14.8}, "structure": {"cell": {"a": 4.975, "b": 8.381, "c": 3.979}, "sites": [["Y", "2a", 0, 0, 0], ["Ni", "4f", 0.25, 0.25, 0.5], ["Ni", "4i", 0, 0.3313, 0], ["Al", "2c", 0.5, 0, 0.5]], "relaxed_in": "r²SCAN", "starting_structure": "a guess, made by putting other elements into another crystal's structure, and relaxing or resizing it with learned potentials"}, "ground_state": {"method": "r²SCAN", "program": "dft", "energy_above_hull_meV_per_atom": 0, "magnetic_order": "none"}, "notes_on_the_results": {"notes": ["The plasma frequency is 4.10 eV along c, 3.88 along b and 3.82 along a, with a root mean square of 3.94. On their own k-mesh, these sums have 0.49 states per eV and atom at the Fermi level.", "The resistivity times λ is 13.0 × 10⁻¹⁶ Ω m² along c, 14.3 along a and 14.8 along b, with a harmonic mean of 14.0."]}, "run_times": {"this_property": ["r²SCAN single point with band energies, 4 runs (6 atoms, 576 k-points): from 16 s (bands at 161 k-points) to 25 s (bands at 320 k-points) on 4 vCPUs (AMD EPYC), summing to 81 s.", "r²SCAN single point with band energies, 4 runs (6 atoms, 576 k-points): from 8 s (bands at 392 k-points) to 16 s (bands at 1,404 k-points) on 16 vCPUs (AMD EPYC), summing to 46 s.", "BoltzTraP2, band interpolation and Boltzmann transport, 4 runs (6 atoms, 6 bands): from 4 s (161 irreducible k-points) to 50 s (2,808 irreducible k-points) on 4 vCPUs (AMD EPYC), summing to 67 s.", "Together these used 22 vCPU-minutes."]}}